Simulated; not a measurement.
{"material": "Pm-3n V₃Sb(100) on Fm-3m MgO(100)", "family": "metals on semiconductors and insulators", "design": {"substrate": "MgO", "film": "V3Sb", "fit": 1}, "method": "One abrupt interface between two stoichiometric slabs in vacuum, at 0 K, with the film strained to the substrate. Indices are on the axes of each space group's standard setting. Each crystal was relaxed beforehand in r²SCAN+rVV10 in VASP. The learned potential PET-MAD ranked its faces and endings, and with D3 chose the arrangement, and but for magnetic metals and some other magnets set the film's thinning and inner displacements and each slab's far face, which DFT holds as they are. r²SCAN+rVV10 in our DFT code (PAW, 480 eV, dipole correction) relaxed up to 6 Å on each side of the interface, and the same atoms of each slab alone, for up to three pairs of endings. The values are those of the pair with the highest work of separation less the cost of its two cuts, which is the potential's less what the bare slabs gain in DFT. Band edges are those of the unstrained bulk crystals in HSE06, plus any spin–orbit shift from r²SCAN in VASP, lined up by the atoms' potentials in each slab's middle, and followed to the interface along any field there.", "check_against_measurements": {"summary": "The barriers were compared with published measurements on 249 pairs, whatever face was measured and with a pair's two barriers related by its measured gap, and were 0.45 eV off for electrons and 0.53 for holes (root mean square), with the largest misses on wide gaps. Their differences between two substrates under one metal beat predicting none, though for electrons only narrowly without the gaps of over 5 eV, but those between two metals on one substrate didn't: they were 0.44 eV off against 0.38, though 70% of those measured at 0.2 eV or more had the right sign. The works were compared with those of 62 pairs, mostly from liquid drops on ceramics or glass and then raised by 28% (the median by which the solid metals' calculated surface energies exceed their liquids' measured surface tensions), and were 0.76 J/m² too high on average, most of all on nitrides, SiC and diamond, and their differences were worse than predicting none (1.04 against 0.54 J/m²). The dipole is unchecked. Where two metals' barriers were calculated to differ by 0.65 eV or more, the measured difference was typically a third of that, so a ranking of metals is the calculation's, and may not hold in real contacts. The 25 electron barriers that were calculated at 0.6 eV or less, with 1.5 eV or more for holes, were 0.5 eV too low on average. About a fifth of the library was added after this comparison: most of its magnets, ordered alloys and semimetals, every crystal of over 24 atoms, and those with Pr, Nd or a noble gas. Eleven electron barriers with those metals, seven of them Cr's, were then 0.77 eV off, or 0.43 without Cr on BN, which was 2.2 eV too low. Three more were stopped unfinished.", "properties": {"electron barrier": {"bar": "missed, with an error in a change of substrate of 0.63 eV, against a bar of 0.40 and 1.31 for predicting no change", "least_change_taken_as_resolved": "0.65 eV"}, "hole barrier": {"bar": "missed, with an error in a change of substrate of 0.80 eV, against a bar of 0.40 and 1.71 for predicting no change", "least_change_taken_as_resolved": "0.8 eV"}}, "failed": {"a barrier's change between two metals on one substrate": "an error of 0.44 eV, against a bar of 0.40 and 0.38 for predicting no change", "work of separation": "an error in a change of 1.04 J/m², against a bar of 0.45 and 0.54 for predicting no change"}}, "known_limit": "Against measurements of liquid metals on crystals with a gap, this method's works of separation did worse than predicting no change. They are those of ideal, clean faces, and can be many times the measured ones, above all on diamond, SiC and nitrides. Our DFT code often warns that a k-mesh, which is shifted off Γ, lacks the crystal's symmetry. For 107 bulk crystals with that warning, the HSE06 gaps were within 0.1 eV of VASP's. Its effect on the slabs is untested.", "warnings": ["Nothing tests how far the two crystals would react in time, or whether this interface could be grown. Other faces, endings or oxygen contents can give very different values."], "substrate": {"formula": "MgO", "space_group": "Fm-3m", "lattice_lengths_A": [4.185, 4.185, 4.185], "face": "(100)", "cells_in_the_ending": 1, "outer_planes_before_relaxing": "MgO, MgO at 2.1 Å", "on_the_relaxed_bare_face": "each element's outermost atom lies at a depth of 0.0 Å for O and 0.0 Å for Mg", "hse06_gap_eV": 6.69, "r2scan_rvv10_gap_without_spin_orbit_coupling_eV": 5.78, "spin_orbit_coupling_included": false, "bare_ionisation_energy_eV": 6.3, "bare_electron_affinity_eV": -0.39}, "film": {"formula": "V3Sb", "space_group": "Pm-3n", "lattice_lengths_A": [4.899, 4.899, 4.899], "face": "(100)", "cells_in_the_ending": 1, "outer_planes_before_relaxing": "V, V₂Sb at 1.2 Å, V at 2.4 Å", "on_the_relaxed_bare_face": "each element's outermost atom lies at a depth of 0.0 Å for V and 0.9 Å for Sb", "note": "The lattice lengths are the unstrained crystal's, and the bare levels the strained film's.", "bare_work_function_eV": 3.42}, "fit": "2 cells of V₃Sb(100) on 5 of MgO(100), with [01-1] along [01-3], in 43.8 Å² and 130 atoms; the film is strained by −4.5% and −4.5% in the plane and +2.5% along its normal", "values": {"electron_barrier_eV": 2.62, "hole_barrier_eV": 4.07, "work_of_separation_J_per_m2": 1.28, "shortest_distance_across_A": 2.04, "interface_dipole_eV": 1.19}, "standard_errors": {}, "definitions": {"electron_barrier_eV": "The substrate's conduction edge less the Fermi level.", "hole_barrier_eV": "The Fermi level less the substrate's valence edge.", "work_of_separation_J_per_m2": "The energy to part the interface into two relaxed slabs, with the film still strained.", "shortest_distance_across_A": "The shortest distance between an atom of the substrate and one of the film.", "interface_dipole_eV": "How far joining raises the film's levels against the substrate's, from where a common vacuum level puts them."}, "search": ["the learned potential PET-MAD, with D3's dispersion, relaxed 32 placings of 2 pairs of endings, and has a work of separation of 1.50 J/m² for this one", "MgO ends, before relaxing and in one cell of its face, in MgO, MgO at 2.1 Å", "V₃Sb ends, before relaxing and in one cell of its face, in V, V₂Sb at 1.2 Å, V at 2.4 Å"], "other_endings": ["in the same DFT with V₃Sb ending in V₂Sb, V at 1.2 Å, V₂Sb at 2.4 Å, which ranks 0.83 J/m² behind: electron barrier 2.85 eV, hole barrier 3.84 eV, dipole +1.95 eV and work of separation 0.51 J/m², with a bare work function of 4.41 eV for V₃Sb and V–O nearest across (its joined cell's furthest atom, of V, moved 0.43 Å)"], "bonding": "shortest distance across 2.04 Å (V–O, the film's atom first); contacts within 1.17 times their covalent radii and 0.7 Å of both atoms' shortest: V–O 4.6 per nm² at 2.04–2.05 Å, Sb–Mg 2.3 per nm² at 3.26 Å", "structure": {"cell_A": [[2.959, 5.918, 0.0], [-5.918, 2.959, 0.0], [0.0, 0.0, 44.8]], "symbols": "Mg O Mg O Mg O Mg O Mg O Mg O Mg O Mg O Mg O Mg O Mg O Mg O Mg O Mg O Mg O Mg O Mg O Mg O Mg O Mg O Mg O Mg O Mg O Mg O Mg O Mg O Mg O Mg O Mg O Mg O Mg O Mg O Mg O Mg O Mg O Mg O Mg O Mg O Mg O Mg O Mg O Mg O Mg O Mg O Mg O V V Sb V V V Sb V V V Sb V V V Sb V V V Sb V V V Sb V V V Sb V V V Sb V V V Sb V V V Sb V", "substrate_atoms": 90, "positions_from_the_learned_potential_A": [[-2.96, 2.96, 7.28], [-1.48, 4.44, 7.26], [-1.48, 4.44, 9.37], [-2.96, 2.96, 9.38], [-0.0, 5.92, 11.46], [-1.48, 4.44, 11.48], [-1.48, 4.44, 13.56], [-2.96, 5.92, 13.56], [-2.96, 2.96, 15.65], [-1.48, 4.44, 15.65], [-1.48, 4.44, 17.75], [-0.0, 2.96, 17.75], [-2.96, 2.96, 19.84], [-1.48, 4.44, 19.83], [-1.47, 4.42, 21.95], [-2.95, 2.96, 21.91], [-3.02, 2.9, 24.04], [-1.5, 4.38, 24.13], [-2.96, 5.92, 7.28], [-1.48, 7.4, 7.26], [-1.48, 7.4, 9.37], [-2.96, 5.92, 9.38], [-2.96, 2.96, 11.46], [-1.48, 7.4, 11.48], [-1.48, 7.4, 13.56], [-2.96, 8.88, 13.56], [-2.96, 5.92, 15.65], [-1.48, 7.4, 15.65], [-1.48, 7.4, 17.75], [-0.0, 5.92, 17.75], [-2.96, 5.92, 19.84], [-1.48, 7.39, 19.83], [-1.48, 7.39, 21.91], [-2.96, 5.92, 21.94], [-2.95, 5.91, 24.07], [-1.5, 7.39, 23.95], [2.96, 5.92, 7.28], [-4.44, 4.44, 7.26], [-4.44, 4.44, 9.37], [2.96, 5.92, 9.38], [-2.96, 5.92, 11.46], [-4.44, 4.44, 11.48], [-4.44, 4.44, 13.56], [0.0, 2.96, 13.56], [0.0, 0.0, 15.65], [-4.44, 4.44, 15.65], [-4.44, 4.44, 17.75], [-2.96, 2.96, 17.75], [2.96, 5.92, 19.84], [-4.44, 4.44, 19.83], [-4.42, 4.45, 21.91], [2.96, 5.91, 21.9], [-5.85, 3.02, 23.99], [-4.41, 4.45, 23.95], [-0.0, 2.96, 7.28], [1.48, 4.44, 7.26], [1.48, 4.44, 9.37], [-0.0, 2.96, 9.38], [2.96, 5.92, 11.46], [1.48, 4.44, 11.48], [1.48, 4.44, 13.56], [0.0, 5.92, 13.56], [0.0, 2.96, 15.65], [1.48, 4.44, 15.65], [1.48, 4.44, 17.75], [-2.96, 5.92, 17.75], [0.0, 2.96, 19.85], [1.48, 4.44, 19.83], [1.48, 4.45, 21.94], [0.02, 2.98, 21.95], [0.04, 2.88, 24.1], [1.51, 4.49, 24.11], [-0.0, 5.92, 7.28], [-1.48, 1.48, 7.26], [-1.48, 1.48, 9.37], [-0.0, 5.92, 9.38], [-0.0, 2.96, 11.46], [-1.48, 1.48, 11.48], [-1.48, 1.48, 13.56], [-2.96, 2.96, 13.56], [0.0, 5.92, 15.65], [-1.48, 1.48, 15.65], [-1.48, 1.48, 17.75], [2.96, 5.92, 17.75], [0.0, 5.91, 19.85], [-1.48, 1.48, 19.83], [-1.48, 1.48, 21.93], [-0.01, 5.89, 21.95], [-0.03, 6.01, 24.12], [-1.47, 1.48, 23.94], [0.46, 3.51, 37.15], [-4.62, 3.96, 37.14], [-2.82, 5.95, 37.54], [2.36, 5.21, 36.08], [-3.87, 5.59, 34.85], [-1.76, 6.3, 34.85], [0.15, 4.46, 34.7], [2.36, 5.21, 33.53], [0.5, 3.39, 32.28], [-4.65, 4.06, 32.28], [-2.81, 5.95, 32.28], [2.37, 5.21, 31.03], [-3.88, 5.59, 29.75], [-1.75, 6.31, 29.76], [0.14, 4.47, 29.84], [2.36, 5.22, 28.55], [0.48, 3.34, 27.44], [-4.57, 3.93, 27.21], [-2.82, 5.99, 27.21], [1.61, 4.84, 26.09], [-3.98, 2.03, 37.15], [-0.18, 5.44, 37.14], [-1.34, 1.51, 37.54], [-2.08, 3.73, 36.08], [0.57, 7.07, 34.85], [-0.28, 1.86, 34.85], [-4.29, 2.98, 34.7], [-2.07, 3.73, 33.53], [-0.98, 7.83, 32.28], [-0.21, 5.54, 32.28], [-1.33, 1.51, 32.28], [-2.08, 3.73, 31.04], [0.57, 7.08, 29.73], [-0.28, 1.85, 29.74], [-4.29, 2.99, 29.82], [-2.08, 3.73, 28.53], [-3.94, 2.07, 27.25], [-0.22, 5.57, 27.43], [-1.31, 1.48, 27.07], [-1.51, 4.02, 26.14]], "relaxed_positions_A": [[-2.96, 2.96, 7.28], [-1.48, 4.44, 7.26], [-1.48, 4.44, 9.37], [-2.96, 2.96, 9.38], [-0.0, 5.92, 11.46], [-1.48, 4.44, 11.48], [-1.48, 4.44, 13.56], [-2.96, 5.92, 13.56], [-2.96, 2.96, 15.65], [-1.48, 4.44, 15.65], [-1.48, 4.44, 17.75], [0.0, 2.96, 17.75], [-2.96, 2.96, 19.84], [-1.48, 4.44, 19.85], [-1.48, 4.42, 21.95], [-2.95, 2.96, 21.93], [-3.03, 2.9, 24.07], [-1.5, 4.38, 24.21], [-2.96, 5.92, 7.28], [-1.48, 7.4, 7.26], [-1.48, 7.4, 9.37], [-2.96, 5.92, 9.38], [-2.96, 2.96, 11.46], [-1.48, 7.4, 11.48], [-1.48, 7.4, 13.56], [-2.96, 8.88, 13.56], [-2.96, 5.92, 15.65], [-1.48, 7.4, 15.65], [-1.48, 7.4, 17.75], [0.0, 5.92, 17.75], [-2.96, 5.92, 19.85], [-1.48, 7.39, 19.84], [-1.48, 7.39, 21.94], [-2.96, 5.91, 21.96], [-2.96, 5.91, 24.09], [-1.52, 7.39, 23.98], [2.96, 5.92, 7.28], [-4.44, 4.44, 7.26], [-4.44, 4.44, 9.37], [2.96, 5.92, 9.38], [-2.96, 5.92, 11.46], [-4.44, 4.44, 11.48], [-4.44, 4.44, 13.56], [0.0, 2.96, 13.56], [0.0, 0.0, 15.65], [-4.44, 4.44, 15.65], [-4.44, 4.44, 17.75], [-2.96, 2.96, 17.75], [2.96, 5.92, 19.84], [-4.44, 4.44, 19.84], [-4.43, 4.44, 21.93], [2.95, 5.91, 21.92], [-5.86, 3.01, 24.0], [-4.42, 4.44, 23.97], [-0.0, 2.96, 7.28], [1.48, 4.44, 7.26], [1.48, 4.44, 9.37], [-0.0, 2.96, 9.38], [2.96, 5.92, 11.46], [1.48, 4.44, 11.48], [1.48, 4.44, 13.56], [0.0, 5.92, 13.56], [0.0, 2.96, 15.65], [1.48, 4.44, 15.65], [1.48, 4.44, 17.75], [-2.96, 5.92, 17.75], [-0.0, 2.96, 19.85], [1.48, 4.44, 19.85], [1.47, 4.45, 21.95], [0.01, 2.98, 21.97], [0.03, 2.87, 24.1], [1.5, 4.49, 24.18], [-0.0, 5.92, 7.28], [-1.48, 1.48, 7.26], [-1.48, 1.48, 9.37], [-0.0, 5.92, 9.38], [-0.0, 2.96, 11.46], [-1.48, 1.48, 11.48], [-1.48, 1.48, 13.56], [-2.96, 2.96, 13.56], [0.0, 5.92, 15.65], [-1.48, 1.48, 15.65], [-1.48, 1.48, 17.75], [2.96, 5.92, 17.75], [-0.0, 5.91, 19.85], [-1.48, 1.48, 19.85], [-1.49, 1.48, 21.94], [-0.02, 5.89, 21.97], [-0.04, 6.01, 24.12], [-1.48, 1.47, 23.96], [0.48, 3.55, 37.36], [-4.6, 3.99, 37.35], [-2.8, 5.99, 37.75], [2.38, 5.25, 36.29], [-3.85, 5.63, 35.06], [-1.74, 6.34, 35.06], [0.17, 4.5, 34.9], [2.39, 5.25, 33.74], [0.52, 3.43, 32.49], [-4.63, 4.1, 32.49], [-2.79, 5.99, 32.49], [2.39, 5.24, 31.21], [-3.84, 5.64, 29.94], [-1.73, 6.34, 29.96], [0.18, 4.51, 30.01], [2.4, 5.26, 28.68], [0.51, 3.36, 27.61], [-4.52, 3.99, 27.41], [-2.78, 6.04, 27.34], [1.53, 4.84, 26.19], [-3.96, 2.07, 37.36], [-0.16, 5.47, 37.35], [-1.32, 1.55, 37.75], [-2.05, 3.77, 36.29], [0.59, 7.11, 35.06], [-0.26, 1.9, 35.06], [-4.27, 3.02, 34.9], [-2.05, 3.77, 33.74], [-0.96, 7.87, 32.49], [-0.19, 5.58, 32.49], [-1.31, 1.55, 32.49], [-2.04, 3.78, 31.22], [0.62, 7.12, 29.9], [-0.27, 1.9, 29.92], [-4.27, 3.03, 30.01], [-2.06, 3.76, 28.69], [-3.88, 2.1, 27.45], [-0.2, 5.62, 27.59], [-1.29, 1.51, 27.19], [-1.5, 4.06, 26.23]], "largest_force_eV_per_A": 0.017}, "run_times": ["structure search with the learned potential PET-MAD and D3 (130 atoms): 299 s on 16 vCPUs (AMD EPYC).", "r²SCAN+rVV10 potentials and edges of a bulk crystal in our DFT code (2 atoms): 6 s on 16 vCPUs (Intel Xeon).", "HSE06 band edges of a bulk crystal in our DFT code (2 atoms): 4 s on 16 vCPUs (AMD EPYC).", "r²SCAN+rVV10 relaxation of a slab in our DFT code, 5 runs (40 to 130 atoms): 67 to 1,126 s each on 16 vCPUs (AMD EPYC, Intel Xeon).", "r²SCAN+rVV10 single point of a slab in our DFT code, 5 runs (40 to 130 atoms): 45 to 762 s each on 16 vCPUs (AMD EPYC, Intel Xeon)."]}